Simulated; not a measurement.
{"material": "P6/mmm HfB₂(10-11) on I4mm BaSrTi₂O₆(100) [perovskite (110)]", "family": "metals on semiconductors and insulators", "design": {"substrate": "BaSrTi2O6", "film": "HfB2", "fit": 1}, "method": "One abrupt interface between two stoichiometric slabs in vacuum, at 0 K, with the film strained to the substrate. Indices are on the axes of each space group's standard setting. Each crystal was relaxed beforehand in r²SCAN+rVV10 in VASP. The learned potential PET-MAD ranked its faces and endings, and with D3 chose the arrangement, and but for magnetic metals and some other magnets set the film's thinning and inner displacements and each slab's far face, which DFT holds as they are. r²SCAN+rVV10 in our DFT code (PAW, 480 eV, dipole correction) relaxed up to 6 Å on each side of the interface, and the same atoms of each slab alone, for up to three pairs of endings. The values are those of the pair with the highest work of separation less the cost of its two cuts, which is the potential's less what the bare slabs gain in DFT. Band edges are those of the unstrained bulk crystals in HSE06, plus any spin–orbit shift from r²SCAN in VASP, lined up by the atoms' potentials in each slab's middle, and followed to the interface along any field there.", "check_against_measurements": {"summary": "The barriers were compared with published measurements on 249 pairs, whatever face was measured and with a pair's two barriers related by its measured gap, and were 0.45 eV off for electrons and 0.53 for holes (root mean square), with the largest misses on wide gaps. Their differences between two substrates under one metal beat predicting none, though for electrons only narrowly without the gaps of over 5 eV, but those between two metals on one substrate didn't: they were 0.44 eV off against 0.38, though 70% of those measured at 0.2 eV or more had the right sign. The works were compared with those of 62 pairs, mostly from liquid drops on ceramics or glass and then raised by 28% (the median by which the solid metals' calculated surface energies exceed their liquids' measured surface tensions), and were 0.76 J/m² too high on average, most of all on nitrides, SiC and diamond, and their differences were worse than predicting none (1.04 against 0.54 J/m²). The dipole is unchecked. Where two metals' barriers were calculated to differ by 0.65 eV or more, the measured difference was typically a third of that, so a ranking of metals is the calculation's, and may not hold in real contacts. The 25 electron barriers that were calculated at 0.6 eV or less, with 1.5 eV or more for holes, were 0.5 eV too low on average. About a fifth of the library was added after this comparison: most of its magnets, ordered alloys and semimetals, every crystal of over 24 atoms, and those with Pr, Nd or a noble gas. Eleven electron barriers with those metals, seven of them Cr's, were then 0.77 eV off, or 0.43 without Cr on BN, which was 2.2 eV too low. Three more were stopped unfinished.", "properties": {"electron barrier": {"bar": "missed, with an error in a change of substrate of 0.63 eV, against a bar of 0.40 and 1.31 for predicting no change", "least_change_taken_as_resolved": "0.65 eV"}, "hole barrier": {"bar": "missed, with an error in a change of substrate of 0.80 eV, against a bar of 0.40 and 1.71 for predicting no change", "least_change_taken_as_resolved": "0.8 eV"}}, "failed": {"a barrier's change between two metals on one substrate": "an error of 0.44 eV, against a bar of 0.40 and 0.38 for predicting no change", "work of separation": "an error in a change of 1.04 J/m², against a bar of 0.45 and 0.54 for predicting no change"}}, "known_limit": "Against measurements of liquid metals on crystals with a gap, this method's works of separation did worse than predicting no change. They are those of ideal, clean faces, and can be many times the measured ones, above all on diamond, SiC and nitrides. Our DFT code often warns that a k-mesh, which is shifted off Γ, lacks the crystal's symmetry. For 107 bulk crystals with that warning, the HSE06 gaps were within 0.1 eV of VASP's. Its effect on the slabs is untested.", "warnings": ["BaSrTi₂O₆ is a small ordered cell, which stands for a crystal whose mixed atoms are usually disordered. Its gap and band edges may differ from a random one's by a few tenths of an eV.", "Nothing tests how far the two crystals would react in time, or whether this interface could be grown. Other faces, endings or oxygen contents can give very different values."], "caution": "Some of these results are doubtful; see the notes after them.", "substrate": {"formula": "BaSrTi2O6", "space_group": "I4mm", "lattice_lengths_A": [5.577, 5.577, 7.928], "face": "(100)", "cells_in_the_ending": 1, "outer_planes_before_relaxing": "O₂, BaSrTi₂O₂ at 1.4 Å, O₄ at 2.8 Å (the cut goes through a plane of O₄, and leaves it partly filled, with O₂)", "on_the_relaxed_bare_face": "each element's outermost atom lies at a depth of 0.0 Å for O, 0.9 Å for Ba, 1.1 Å for Sr and 1.2 Å for Ti", "hse06_gap_eV": 3.31, "r2scan_rvv10_gap_without_spin_orbit_coupling_eV": 2.23, "spin_orbit_coupling_included": true, "bare_ionisation_energy_eV": 7.02, "bare_electron_affinity_eV": 3.72}, "film": {"formula": "HfB2", "space_group": "P6/mmm", "lattice_lengths_A": [3.133, 3.133, 3.475], "face": "(10-11)", "cells_in_the_ending": 1, "outer_planes_before_relaxing": "B, Hf at 0.4 Å, B at 0.7 Å, B at 2.1 Å", "on_the_relaxed_bare_face": "each element's outermost atom lies at a depth of 0.0 Å for B and 0.2 Å for Hf", "note": "The lattice lengths are the unstrained crystal's, and the bare levels the strained film's.", "bare_work_function_eV": 4.39}, "fit": "6 cells of HfB₂(10-11) on 2 of BaSrTi₂O₆(100), with [2-1-1-3] along [011], in 88.4 Å² and 248 atoms; the film is strained by +3.6% and +3.0% in the plane and −0.5% along its normal", "values": {"electron_barrier_eV": 0.06, "hole_barrier_eV": 3.24, "work_of_separation_J_per_m2": 1.88, "shortest_distance_across_A": 1.5, "interface_dipole_eV": 0.62}, "standard_errors": {"electron_barrier_eV": 0.2, "hole_barrier_eV": 0.2, "interface_dipole_eV": 0.2}, "definitions": {"electron_barrier_eV": "The substrate's conduction edge less the Fermi level.", "hole_barrier_eV": "The Fermi level less the substrate's valence edge.", "work_of_separation_J_per_m2": "The energy to part the interface into two relaxed slabs, with the film still strained.", "shortest_distance_across_A": "The shortest distance between an atom of the substrate and one of the film.", "interface_dipole_eV": "How far joining raises the film's levels against the substrate's, from where a common vacuum level puts them.", "standard_errors": "Rough allowances for tied endings, a field in a slab, charge in r²SCAN's bands or a semimetal's gap on the k-mesh. They aren't statistical, and leave out the method's own error."}, "search": ["the learned potential PET-MAD, with D3's dispersion, relaxed 32 placings, and has a work of separation of 2.21 J/m² for this one", "BaSrTi₂O₆ ends, before relaxing and in one cell of its face, in O₂, BaSrTi₂O₂ at 1.4 Å, O₄ at 2.8 Å (the cut goes through a plane of O₄, and leaves it partly filled, with O₂)", "HfB₂ ends, before relaxing and in one cell of its face, in B, Hf at 0.4 Å, B at 0.7 Å, B at 2.1 Å", "BaSrTi₂O₆'s indices are on its ordered cell's axes, and its (100) is the (110) face of its parent perovskite"], "other_endings": [], "bonding": "shortest distance across 1.50 Å (B–O, the film's atom first); contacts within 1.17 times their covalent radii and 0.7 Å of both atoms' shortest: B–O 2.3 per nm² at 1.50 Å, Hf–O 4.5 per nm² at 2.00–2.50 Å, B–Ti 1.1 per nm² at 2.83 Å, B–Sr 1.1 per nm² at 2.91 Å", "structure": {"cell_A": [[5.577, 7.928, 0.0], [-5.577, 7.928, 0.0], [0.0, 0.0, 44.8]], "symbols": "O O Ba Sr Ti Ti O O O O O O Ba Sr Ti Ti O O O O O O Ba Sr Ti Ti O O O O O O Ba Sr Ti Ti O O O O O O Ba Sr Ti Ti O O O O O O Ba Sr Ti Ti O O O O O O Ba Sr Ti Ti O O O O O O Ba Sr Ti Ti O O O O O O Ba Sr Ti Ti O O O O O O Ba Sr Ti Ti O O O O O O Ba Sr Ti Ti O O O O O O Ba Sr Ti Ti O O O O O O Ba Sr Ti Ti O O O O O O Ba Sr Ti Ti O O O O B Hf B B Hf B B Hf B B Hf B B Hf B B Hf B B Hf B B Hf B B Hf B B Hf B B Hf B B Hf B B Hf B B Hf B B Hf B B Hf B B Hf B B Hf B B Hf B B Hf B B Hf B B Hf B B Hf B B Hf B B Hf B B Hf B B Hf B B Hf B B Hf B B Hf B B Hf B B Hf B B Hf B B Hf B B Hf B B Hf B", "substrate_atoms": 140, "positions_from_the_learned_potential_A": [[1.21, 2.05, 6.58], [-1.24, 13.71, 6.58], [-0.0, 7.88, 7.51], [-0.03, 3.92, 7.75], [3.04, 5.9, 7.75], [-3.07, 9.89, 7.74], [2.77, 7.87, 7.63], [-2.77, 11.82, 7.74], [4.06, 5.95, 9.24], [1.21, 5.86, 8.94], [-4.08, 9.79, 9.23], [-1.24, 9.83, 8.96], [-2.8, 11.86, 10.51], [2.8, 7.92, 10.5], [-0.06, 1.98, 10.47], [0.05, 5.98, 10.47], [-0.01, 3.87, 10.46], [0.02, 7.84, 10.48], [-4.18, 9.84, 11.87], [-1.4, 9.84, 11.87], [-1.39, 13.8, 11.88], [1.39, 5.87, 11.88], [-0.0, 7.89, 13.27], [0.0, 3.95, 13.27], [2.79, 5.95, 13.27], [-2.79, 9.91, 13.27], [2.79, 7.84, 13.27], [-2.79, 11.81, 13.27], [-1.39, 13.8, 14.66], [1.39, 5.87, 14.66], [-4.18, 9.84, 14.67], [-1.4, 9.84, 14.67], [-2.79, 11.86, 16.06], [2.79, 7.92, 16.06], [0.0, 1.98, 16.06], [0.0, 5.95, 16.06], [0.0, 3.88, 16.06], [-0.0, 7.84, 16.06], [-4.18, 9.84, 17.45], [-1.4, 9.84, 17.45], [-1.39, 13.8, 17.46], [1.39, 5.87, 17.46], [-0.0, 7.89, 18.85], [-0.0, 3.95, 18.85], [2.79, 5.95, 18.85], [-2.79, 9.91, 18.85], [2.79, 7.84, 18.85], [-2.79, 11.81, 18.85], [4.14, 5.92, 20.34], [1.37, 5.91, 20.29], [-4.14, 9.82, 20.36], [-1.35, 9.85, 20.22], [-2.79, 11.86, 21.59], [2.81, 7.88, 21.52], [0.01, 1.95, 21.63], [-0.03, 5.9, 21.62], [0.02, 3.92, 21.62], [0.01, 7.88, 21.75], [1.29, 2.08, 23.26], [-1.55, 9.86, 22.89], [-1.32, 13.68, 23.29], [1.42, 5.88, 23.1], [-0.03, 7.9, 24.41], [0.01, 3.95, 24.34], [2.75, 5.98, 24.32], [-2.72, 9.65, 24.3], [2.84, 7.97, 24.23], [2.49, 4.25, 25.08], [2.14, 6.56, 26.18], [-1.29, 9.99, 25.39], [1.21, 9.98, 6.58], [-1.24, 5.78, 6.58], [-0.0, 15.81, 7.51], [-0.03, 11.84, 7.75], [-2.54, 5.9, 7.75], [2.51, 9.89, 7.74], [-2.81, 7.87, 7.63], [2.8, 11.82, 7.74], [-1.52, 5.95, 9.24], [1.21, 13.79, 8.94], [1.5, 9.79, 9.23], [-1.24, 1.91, 8.96], [2.77, 11.86, 10.51], [-2.78, 7.92, 10.5], [-0.06, 9.91, 10.47], [0.05, 13.91, 10.47], [-0.01, 11.8, 10.46], [0.02, 15.77, 10.48], [1.4, 9.84, 11.87], [4.18, 9.84, 11.87], [-1.39, 5.87, 11.88], [1.39, 13.8, 11.88], [-0.0, 15.82, 13.27], [-0.0, 11.88, 13.27], [-2.79, 5.95, 13.27], [2.79, 9.91, 13.27], [-2.79, 7.84, 13.27], [2.79, 11.81, 13.27], [-1.39, 5.87, 14.66], [1.39, 13.8, 14.66], [1.4, 9.84, 14.67], [4.18, 9.84, 14.67], [2.79, 11.86, 16.06], [-2.79, 7.92, 16.06], [0.0, 9.91, 16.06], [-0.0, 13.88, 16.06], [-0.0, 11.81, 16.06], [0.0, 15.77, 16.06], [1.4, 9.84, 17.45], [4.18, 9.84, 17.45], [-1.39, 5.87, 17.46], [1.39, 13.8, 17.46], [-0.0, 15.82, 18.85], [0.0, 11.88, 18.85], [-2.79, 5.95, 18.85], [2.79, 9.91, 18.85], [-2.79, 7.84, 18.85], [2.79, 11.81, 18.85], [-1.42, 5.92, 20.33], [1.36, 13.82, 20.24], [1.44, 9.81, 20.34], [4.21, 9.83, 20.3], [2.8, 11.85, 21.61], [-2.79, 7.81, 21.59], [-0.04, 9.88, 21.57], [0.09, 13.79, 21.65], [-0.01, 11.82, 21.61], [-0.0, 15.82, 21.77], [1.3, 10.01, 23.25], [-1.42, 2.07, 23.13], [-1.31, 5.78, 23.22], [1.49, 13.73, 22.93], [0.02, 15.81, 24.4], [0.03, 11.85, 24.54], [-2.77, 5.79, 24.56], [2.75, 9.85, 24.33], [-2.76, 7.84, 24.26], [-2.66, 3.8, 24.91], [1.18, 13.81, 25.42], [-0.57, 2.39, 26.14], [3.28, 7.29, 38.22], [0.19, 15.0, 37.96], [3.68, 5.59, 37.76], [2.71, 4.91, 36.23], [3.4, 7.38, 35.84], [0.37, 15.13, 35.54], [-0.57, 14.47, 34.1], [2.91, 5.05, 33.75], [3.61, 7.53, 33.4], [2.67, 6.86, 31.99], [-0.35, 14.62, 31.65], [3.12, 5.21, 31.28], [4.99, 8.51, 29.9], [2.88, 7.01, 29.56], [-0.15, 14.76, 29.2], [-1.07, 14.11, 27.71], [-0.37, 0.73, 27.54], [3.14, 7.21, 27.13], [-0.44, 12.58, 38.22], [2.05, 12.36, 37.96], [-0.04, 10.88, 37.76], [-1.01, 10.19, 36.23], [-0.32, 12.66, 35.84], [2.22, 12.49, 35.54], [1.29, 11.82, 34.1], [-0.81, 10.33, 33.75], [-0.11, 12.81, 33.4], [-1.05, 12.15, 31.99], [1.52, 11.98, 31.63], [-0.58, 10.49, 31.29], [1.26, 13.78, 29.88], [-0.83, 12.29, 29.58], [1.73, 12.14, 29.13], [0.76, 11.47, 27.67], [-4.13, 6.05, 27.4], [-0.69, 12.42, 27.26], [0.49, 3.33, 38.22], [-2.6, 11.04, 37.96], [0.89, 1.63, 37.76], [-0.08, 0.94, 36.23], [0.61, 3.42, 35.84], [-2.42, 11.17, 35.54], [-3.36, 10.5, 34.1], [0.12, 1.08, 33.75], [0.82, 3.56, 33.4], [-0.12, 2.9, 31.99], [-3.14, 10.67, 31.64], [0.34, 1.25, 31.3], [2.2, 4.54, 29.84], [0.08, 3.05, 29.55], [-2.93, 10.82, 29.16], [-3.85, 10.14, 27.71], [2.44, 4.62, 27.25], [0.29, 3.15, 27.15], [1.42, 9.93, 38.22], [3.91, 9.72, 37.96], [1.82, 8.24, 37.76], [0.85, 7.55, 36.23], [1.54, 10.02, 35.84], [4.08, 9.85, 35.54], [3.15, 9.18, 34.1], [1.05, 7.69, 33.75], [1.75, 10.17, 33.4], [0.81, 9.5, 31.99], [3.37, 9.35, 31.63], [1.28, 7.85, 31.28], [3.12, 11.16, 29.83], [1.04, 9.67, 29.52], [3.58, 9.51, 29.14], [2.66, 8.83, 27.73], [-2.31, 3.38, 27.24], [1.28, 9.76, 27.03], [-3.23, 8.61, 38.22], [-0.74, 8.4, 37.96], [-2.83, 6.91, 37.76], [-3.79, 6.23, 36.23], [-3.11, 8.7, 35.84], [-0.56, 8.52, 35.54], [-1.5, 7.86, 34.1], [-3.6, 6.37, 33.75], [-2.9, 8.85, 33.4], [-3.84, 8.18, 31.99], [-1.28, 8.01, 31.64], [-3.37, 6.52, 31.28], [-1.52, 9.83, 29.88], [-3.61, 8.34, 29.57], [-1.07, 8.19, 29.17], [-2.01, 7.54, 27.65], [-1.31, 9.97, 27.4], [-3.5, 8.48, 27.18], [-1.37, 5.97, 38.22], [1.12, 5.75, 37.96], [-0.97, 4.27, 37.76], [-1.93, 3.59, 36.23], [-1.25, 6.06, 35.84], [1.3, 5.88, 35.54], [0.36, 5.22, 34.1], [-1.74, 3.72, 33.75], [-1.04, 6.2, 33.4], [-1.98, 5.54, 31.99], [0.58, 5.38, 31.62], [-1.52, 3.9, 31.27], [0.34, 7.18, 29.87], [-1.75, 5.7, 29.47], [0.81, 5.49, 29.1], [-0.16, 4.83, 27.63], [0.54, 7.31, 27.52], [-1.52, 5.9, 26.92]], "relaxed_positions_A": [[1.21, 2.05, 6.58], [-1.24, 13.71, 6.58], [-0.0, 7.88, 7.51], [-0.03, 3.92, 7.75], [3.04, 5.9, 7.75], [-3.07, 9.89, 7.74], [2.77, 7.87, 7.63], [-2.77, 11.82, 7.74], [4.06, 5.95, 9.24], [1.21, 5.86, 8.94], [-4.08, 9.79, 9.23], [-1.24, 9.83, 8.96], [-2.8, 11.86, 10.51], [2.8, 7.92, 10.5], [-0.06, 1.98, 10.47], [0.05, 5.98, 10.47], [-0.01, 3.87, 10.46], [0.02, 7.84, 10.48], [-4.18, 9.84, 11.87], [-1.4, 9.84, 11.87], [-1.39, 13.8, 11.88], [1.39, 5.87, 11.88], [0.0, 7.89, 13.27], [0.0, 3.95, 13.27], [2.79, 5.95, 13.27], [-2.79, 9.91, 13.27], [2.79, 7.84, 13.27], [-2.79, 11.81, 13.27], [-1.39, 13.8, 14.66], [1.39, 5.87, 14.66], [-4.18, 9.84, 14.67], [-1.4, 9.84, 14.67], [-2.79, 11.86, 16.06], [2.79, 7.92, 16.06], [0.0, 1.98, 16.06], [0.0, 5.95, 16.06], [0.0, 3.88, 16.06], [0.0, 7.84, 16.06], [-4.18, 9.84, 17.45], [-1.4, 9.84, 17.45], [-1.39, 13.8, 17.46], [1.39, 5.87, 17.46], [0.0, 7.89, 18.85], [0.0, 3.95, 18.85], [2.79, 5.95, 18.85], [-2.79, 9.91, 18.85], [2.79, 7.84, 18.85], [-2.79, 11.81, 18.85], [4.14, 5.92, 20.34], [1.37, 5.92, 20.29], [-4.14, 9.81, 20.35], [-1.35, 9.85, 20.21], [-2.8, 11.86, 21.6], [2.81, 7.88, 21.51], [0.01, 1.94, 21.62], [-0.03, 5.89, 21.61], [0.02, 3.92, 21.61], [-0.0, 7.88, 21.73], [1.29, 2.07, 23.28], [-1.56, 9.87, 22.9], [-1.34, 13.68, 23.3], [1.41, 5.89, 23.12], [-0.04, 7.91, 24.39], [0.02, 3.96, 24.32], [2.74, 5.98, 24.34], [-2.72, 9.65, 24.3], [2.84, 7.97, 24.23], [2.48, 4.26, 25.06], [2.19, 6.58, 26.21], [-1.31, 9.98, 25.42], [1.21, 9.98, 6.58], [-1.24, 5.78, 6.58], [-0.0, 15.81, 7.51], [-0.03, 11.84, 7.75], [-2.54, 5.9, 7.75], [2.51, 9.89, 7.74], [-2.81, 7.87, 7.63], [2.8, 11.82, 7.74], [-1.52, 5.95, 9.24], [1.21, 13.79, 8.94], [1.5, 9.79, 9.23], [-1.24, 1.91, 8.96], [2.77, 11.86, 10.51], [-2.78, 7.92, 10.5], [-0.06, 9.91, 10.47], [0.05, 13.91, 10.47], [-0.01, 11.8, 10.46], [0.02, 15.77, 10.48], [1.4, 9.84, 11.87], [4.18, 9.84, 11.87], [-1.39, 5.87, 11.88], [1.39, 13.8, 11.88], [0.0, 15.82, 13.27], [0.0, 11.88, 13.27], [-2.79, 5.95, 13.27], [2.79, 9.91, 13.27], [-2.79, 7.84, 13.27], [2.79, 11.81, 13.27], [-1.39, 5.87, 14.66], [1.39, 13.8, 14.66], [1.4, 9.84, 14.67], [4.18, 9.84, 14.67], [2.79, 11.86, 16.06], [-2.79, 7.92, 16.06], [0.0, 9.91, 16.06], [0.0, 13.88, 16.06], [0.0, 11.81, 16.06], [0.0, 15.77, 16.06], [1.4, 9.84, 17.45], [4.18, 9.84, 17.45], [-1.39, 5.87, 17.46], [1.39, 13.8, 17.46], [0.0, 15.82, 18.85], [0.0, 11.88, 18.85], [-2.79, 5.95, 18.85], [2.79, 9.91, 18.85], [-2.79, 7.84, 18.85], [2.79, 11.81, 18.85], [-1.43, 5.92, 20.32], [1.36, 13.82, 20.24], [1.43, 9.82, 20.33], [4.21, 9.84, 20.29], [2.79, 11.84, 21.6], [-2.8, 7.82, 21.57], [-0.04, 9.88, 21.56], [0.07, 13.79, 21.63], [-0.02, 11.83, 21.61], [-0.01, 15.81, 21.75], [1.3, 10.02, 23.26], [-1.43, 2.07, 23.12], [-1.31, 5.77, 23.21], [1.5, 13.72, 22.96], [0.03, 15.79, 24.39], [-0.0, 11.86, 24.53], [-2.8, 5.77, 24.5], [2.76, 9.86, 24.32], [-2.76, 7.83, 24.26], [-2.67, 3.81, 24.89], [1.18, 13.79, 25.45], [-0.54, 2.43, 26.17], [3.28, 7.29, 38.29], [0.19, 15.0, 38.03], [3.68, 5.59, 37.83], [2.71, 4.91, 36.3], [3.4, 7.38, 35.91], [0.36, 15.13, 35.61], [-0.57, 14.47, 34.17], [2.91, 5.04, 33.82], [3.61, 7.52, 33.47], [2.67, 6.86, 32.06], [-0.35, 14.63, 31.72], [3.12, 5.2, 31.35], [4.99, 8.51, 29.95], [2.9, 7.01, 29.59], [-0.14, 14.77, 29.24], [-1.07, 14.11, 27.78], [-0.35, 0.75, 27.58], [3.16, 7.23, 27.16], [-0.44, 12.57, 38.29], [2.05, 12.36, 38.03], [-0.04, 10.88, 37.83], [-1.01, 10.19, 36.3], [-0.32, 12.66, 35.91], [2.22, 12.49, 35.61], [1.29, 11.82, 34.17], [-0.81, 10.33, 33.82], [-0.11, 12.81, 33.47], [-1.05, 12.15, 32.06], [1.53, 11.98, 31.7], [-0.59, 10.48, 31.36], [1.27, 13.79, 29.93], [-0.82, 12.3, 29.63], [1.73, 12.14, 29.18], [0.76, 11.46, 27.75], [-4.12, 6.06, 27.43], [-0.69, 12.42, 27.3], [0.49, 3.33, 38.29], [-2.6, 11.04, 38.03], [0.89, 1.63, 37.83], [-0.08, 0.94, 36.3], [0.61, 3.41, 35.91], [-2.42, 11.17, 35.61], [-3.36, 10.5, 34.17], [0.12, 1.08, 33.82], [0.82, 3.56, 33.47], [-0.12, 2.9, 32.06], [-3.14, 10.67, 31.71], [0.34, 1.24, 31.36], [2.21, 4.53, 29.9], [0.09, 3.05, 29.59], [-2.92, 10.82, 29.21], [-3.83, 10.15, 27.78], [2.46, 4.64, 27.31], [0.3, 3.16, 27.17], [1.42, 9.93, 38.29], [3.91, 9.72, 38.03], [1.82, 8.23, 37.83], [0.85, 7.55, 36.3], [1.54, 10.02, 35.91], [4.08, 9.85, 35.61], [3.15, 9.18, 34.17], [1.05, 7.69, 33.82], [1.75, 10.17, 33.47], [0.81, 9.5, 32.06], [3.37, 9.35, 31.7], [1.27, 7.84, 31.35], [3.12, 11.17, 29.89], [1.04, 9.67, 29.58], [3.58, 9.51, 29.19], [2.66, 8.83, 27.78], [-2.28, 3.38, 27.32], [1.27, 9.75, 27.12], [-3.23, 8.61, 38.29], [-0.74, 8.4, 38.03], [-2.83, 6.91, 37.83], [-3.79, 6.23, 36.3], [-3.11, 8.7, 35.91], [-0.56, 8.52, 35.61], [-1.5, 7.86, 34.17], [-3.6, 6.37, 33.82], [-2.9, 8.85, 33.47], [-3.84, 8.18, 32.06], [-1.28, 8.01, 31.7], [-3.37, 6.52, 31.35], [-1.52, 9.83, 29.94], [-3.61, 8.35, 29.62], [-1.07, 8.18, 29.22], [-2.01, 7.52, 27.73], [-1.29, 9.98, 27.42], [-3.49, 8.49, 27.23], [-1.37, 5.97, 38.29], [1.12, 5.75, 38.03], [-0.97, 4.27, 37.83], [-1.94, 3.59, 36.3], [-1.25, 6.06, 35.91], [1.29, 5.88, 35.61], [0.36, 5.22, 34.17], [-1.74, 3.72, 33.82], [-1.04, 6.2, 33.47], [-1.98, 5.54, 32.06], [0.58, 5.37, 31.68], [-1.52, 3.89, 31.33], [0.33, 7.19, 29.92], [-1.75, 5.71, 29.53], [0.82, 5.5, 29.14], [-0.17, 4.84, 27.69], [0.57, 7.33, 27.56], [-1.53, 5.89, 27.03]], "largest_force_eV_per_A": 0.063}, "notes_on_the_results": {"warnings": ["BaSrTi₂O₆'s bare levels, and so the dipole, are those of its partly filled plane, and may be far from a real surface's. So may the line-up, where the crystals hardly bond.", "The Fermi level has reached r²SCAN's own conduction band, whose carriers hold it back, so the barriers are less sure. The edges are read just behind the relaxed atoms.", "The crystals have begun to react or mix, and the values include that. These atoms have lost at least half of their shortest bonds to their own crystal, and are bonded to the other: 1 O of BaSrTi₂O₆ (from Ti to Hf) and 1 O of BaSrTi₂O₆ (from Ti to B)."]}, "run_times": ["structure search with the learned potential PET-MAD and D3 (248 atoms): 580 s on 16 vCPUs (AMD EPYC).", "r²SCAN+rVV10 potentials and edges of a bulk crystal in our DFT code (10 atoms): 10 s on 16 vCPUs (AMD EPYC).", "HSE06 band edges of a bulk crystal in our DFT code (10 atoms): 11 s on 16 vCPUs (AMD EPYC).", "r²SCAN+rVV10 relaxation of a slab in our DFT code, 3 runs (108 to 248 atoms): 154 to 1,620 s each on 16 vCPUs (Intel Xeon).", "r²SCAN+rVV10 single point of a slab in our DFT code (248 atoms): 324 s on 60 vCPUs (AMD EPYC).", "r²SCAN+rVV10 single point of a slab in our DFT code, 2 runs (108 to 140 atoms): 116 to 316 s each on 16 vCPUs (AMD EPYC, Intel Xeon)."]}